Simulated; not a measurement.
{"material": "P4/nmm PbBrF(001) on F-43m HfPdSn(100)", "family": "junctions of semiconductors and insulators", "design": {"substrate": "HfPdSn", "film": "PbBrF", "fit": 1}, "method": "One abrupt interface between two stoichiometric slabs in vacuum, at 0 K, with the film strained to the substrate. Indices are on the axes of each space group's standard setting. Each crystal was relaxed beforehand in r²SCAN+rVV10 in VASP. The learned potential PET-MAD ranked its faces and endings, and with D3 chose the arrangement, and but for magnetic metals and some other magnets set the film's thinning and inner displacements and each slab's far face, which DFT holds as they are. r²SCAN+rVV10 in our DFT code (PAW, 480 eV, dipole correction) relaxed up to 6 Å on each side of the interface, and the same atoms of each slab alone, for up to three pairs of endings. The values are those of the pair with the highest work of separation less the cost of its two cuts, which is the potential's less what the bare slabs gain in DFT. Band edges are those of the unstrained bulk crystals in HSE06, plus any spin–orbit shift, lined up by the atoms' potentials in each slab's middle, and followed to the interface along any field there. The spin–orbit shifts of PbBrF are HSE06's own, on that build. They're how far the whole zone's edges move, against the mean potential, when the coupling is turned on. The spin–orbit shifts of HfPdSn are from r²SCAN in VASP.", "check_against_measurements": {"summary": "The valence offsets were compared with published measurements on 103 pairs, whatever face was measured, and the conduction offsets on 40, many of them derived from measured gaps. They were 0.91 and 0.93 eV off (root mean square). Half of the valence offsets were within 0.38 eV, but 19 missed by over 1 eV, and the worst by 3.9 eV. Sorted afterwards, those with a face that is said to be made neutral by a partly filled plane, or with a warning of a field, did no better than predicting no change, and those with a gap of over 6 eV were about 1.2 eV off. The work and the dipole are unchecked. About a fifth of the library was added after this comparison: most of its magnets, ordered alloys and semimetals, every crystal of over 24 atoms, and those with Pr, Nd or a noble gas.", "properties": {"valence offset": {"bar": "missed, with a mean error in a change of 0.92 eV, against a bar of 0.35 and 1.76 for predicting no change", "least_change_taken_as_resolved": "0.95 eV"}, "conduction offset": {"bar": "missed, with a mean error in a change of 0.70 eV, against a bar of 0.35 and 1.42 for predicting no change", "least_change_taken_as_resolved": "0.95 eV"}}}, "known_limit": "Our DFT code often warns that a k-mesh, which is shifted off Γ, lacks the crystal's symmetry. For 107 bulk crystals with that warning, the HSE06 gaps were within 0.1 eV of VASP's. Its effect on the slabs is untested.", "warnings": ["Nothing tests how far the two crystals would react in time, or whether this interface could be grown. Other faces, endings or oxygen contents can give very different values."], "caution": "Some of these results are doubtful; see the notes after them.", "substrate": {"formula": "HfPdSn", "space_group": "F-43m", "lattice_lengths_A": [6.301, 6.301, 6.301], "face": "(100)", "cells_in_the_ending": 2, "outer_planes_before_relaxing": "Pd, Hf₂Sn₂ at 1.6 Å", "on_the_relaxed_bare_face": "each element's outermost atom lies at a depth of 0.0 Å for Pd, 1.2 Å for Sn and 1.4 Å for Hf", "hse06_gap_eV": 0.58, "r2scan_rvv10_gap_without_spin_orbit_coupling_eV": 0.48, "spin_orbit_coupling_included": true, "bare_ionisation_energy_eV": 4.46, "bare_electron_affinity_eV": 3.88}, "film": {"formula": "PbBrF", "space_group": "P4/nmm", "lattice_lengths_A": [4.174, 4.174, 7.55], "face": "(001)", "cells_in_the_ending": 1, "outer_planes_before_relaxing": "Br, Pb at 1.2 Å, F₂ at 2.6 Å", "on_the_relaxed_bare_face": "each element's outermost atom lies at a depth of 0.0 Å for Br, 1.4 Å for Pb and 2.9 Å for F", "note": "The lattice lengths are the unstrained crystal's, and the bare levels the strained film's.", "hse06_gap_eV": 3.18, "r2scan_rvv10_gap_without_spin_orbit_coupling_eV": 2.93, "spin_orbit_coupling_included": true, "bare_ionisation_energy_eV": 7.59, "bare_electron_affinity_eV": 4.41}, "fit": "5 cells of PbBrF(001) on 4 of HfPdSn(100), with [2-10] along [01-1], in 79.4 Å² and 174 atoms; the film is strained by −4.5% and −4.5% in the plane and +7.7% along its normal", "values": {"valence_offset_eV": -2.85, "conduction_offset_eV": -0.25, "work_of_separation_J_per_m2": 0.48, "shortest_distance_across_A": 2.7, "interface_dipole_eV": 0.28, "alignment": "staggered (type II), with the lower conduction edge in PbBrF and the higher valence edge in HfPdSn"}, "standard_errors": {}, "definitions": {"valence_offset_eV": "The film's valence edge less the substrate's.", "conduction_offset_eV": "The film's conduction edge less the substrate's.", "work_of_separation_J_per_m2": "The energy to part the interface into two relaxed slabs, with the film still strained.", "shortest_distance_across_A": "The shortest distance between an atom of the substrate and one of the film.", "interface_dipole_eV": "How far joining raises the film's levels against the substrate's, from where a common vacuum level puts them."}, "search": ["the learned potential PET-MAD, with D3's dispersion, relaxed 32 placings, and has a work of separation of 0.58 J/m² for this one", "HfPdSn(100) is made neutral by a partly filled outer plane, and ends, before relaxing and in 2 cells of its face, in Pd, Hf₂Sn₂ at 1.6 Å", "PbBrF ends, before relaxing and in one cell of its face, in Br, Pb at 1.2 Å, F₂ at 2.6 Å"], "other_endings": [], "bonding": "shortest distance across 2.70 Å (Br–Pd, the film's atom first); contacts within 1.17 times their covalent radii and 0.7 Å of both atoms' shortest: Br–Pd 3.8 per nm² at 2.70–2.94 Å, Pb–Pd 1.3 per nm² at 2.75 Å, Br–Hf 1.3 per nm² at 2.84 Å", "structure": {"cell_A": [[0.0, 8.911, 0.0], [-8.911, 0.0, 0.0], [0.0, 0.0, 60.48]], "symbols": "Pd Hf Sn Hf Sn Pd Pd Hf Sn Hf Sn Pd Pd Hf Sn Hf Sn Pd Pd Hf Sn Hf Sn Pd Pd Hf Sn Hf Sn Pd Pd Hf Sn Hf Sn Pd Pd Hf Sn Hf Sn Pd Pd Hf Sn Hf Sn Pd Pd Hf Sn Hf Sn Pd Pd Hf Sn Hf Sn Pd Pd Hf Sn Hf Sn Pd Pd Hf Sn Hf Sn Pd Pd Hf Sn Hf Sn Pd Pd Hf Sn Hf Sn Pd Br Pb F F Pb Br Br Pb F F Pb Br Br Pb F F Pb Br Br Pb F F Pb Br Br Pb F F Pb Br Br Pb F F Pb Br Br Pb F F Pb Br Br Pb F F Pb Br Br Pb F F Pb Br Br Pb F F Pb Br Br Pb F F Pb Br Br Pb F F Pb Br Br Pb F F Pb Br Br Pb F F Pb Br Br Pb F F Pb Br", "substrate_atoms": 84, "positions_from_the_learned_potential_A": [[-2.22, 4.45, 7.33], [-4.47, 4.46, 8.7], [-6.68, 6.5, 8.48], [-8.9, 4.46, 8.7], [-6.68, 2.4, 8.48], [-8.91, 6.68, 10.22], [-8.91, 2.23, 10.22], [-6.68, 2.23, 11.77], [-0.0, 4.46, 11.79], [-2.23, 2.22, 11.77], [-8.91, 0.0, 11.78], [-2.23, 4.46, 13.34], [-6.68, 4.46, 13.34], [-4.46, 4.46, 14.92], [-2.23, 2.23, 14.92], [0.0, 4.46, 14.92], [-6.68, 2.23, 14.92], [0.0, 6.68, 16.49], [0.0, 2.23, 16.49], [-6.68, 2.23, 18.07], [-0.0, 4.46, 18.07], [-6.68, 6.68, 18.07], [-4.46, 4.46, 18.07], [-2.23, 4.46, 19.64], [-6.68, 4.46, 19.64], [-4.46, 4.46, 21.22], [-2.23, 2.23, 21.22], [0.0, 4.46, 21.22], [-2.23, 6.68, 21.22], [-0.0, 6.68, 22.79], [-0.0, 2.23, 22.79], [-2.23, 6.68, 24.36], [-0.0, 4.46, 24.37], [-2.23, 2.25, 24.36], [-0.0, 8.91, 24.35], [-2.24, 4.48, 25.94], [-6.67, 4.44, 25.95], [-0.01, 8.88, 27.4], [-6.82, 6.67, 27.61], [-0.01, 4.51, 27.46], [-6.54, 2.21, 27.6], [-0.01, 2.23, 28.9], [-6.68, 8.91, 7.33], [-0.01, 0.0, 8.7], [-2.23, 2.05, 8.48], [-4.44, 0.0, 8.7], [-2.23, 6.86, 8.48], [-4.46, 2.23, 10.22], [-4.45, 6.68, 10.22], [-2.23, 6.69, 11.77], [-4.46, 0.0, 11.79], [-6.68, 6.68, 11.77], [-4.45, 4.46, 11.78], [-6.68, 8.91, 13.34], [-2.23, 8.91, 13.34], [0.0, 0.0, 14.92], [-6.68, 6.68, 14.92], [-4.46, 0.0, 14.92], [-2.23, 6.68, 14.92], [-4.46, 2.23, 16.49], [-4.46, 6.68, 16.49], [-2.23, 6.68, 18.07], [-4.46, 8.91, 18.07], [-2.23, 2.23, 18.07], [-0.0, 8.91, 18.07], [-6.68, 8.91, 19.64], [-2.23, 8.91, 19.64], [0.0, 0.0, 21.22], [-6.68, 6.68, 21.22], [-4.46, 0.0, 21.22], [-6.68, 2.23, 21.22], [-4.46, 2.23, 22.79], [-4.46, 6.68, 22.79], [-6.68, 2.23, 24.36], [-4.46, 8.91, 24.35], [-6.68, 6.67, 24.37], [-4.46, 4.46, 24.38], [-6.68, 8.9, 25.9], [-2.24, 0.0, 25.9], [-4.44, 4.41, 27.57], [-2.35, 2.24, 27.57], [-4.46, 0.05, 27.44], [-2.12, 6.72, 27.64], [-4.47, 6.79, 28.95], [-8.36, 0.09, 53.15], [-7.48, 2.77, 51.74], [-0.35, 1.88, 50.2], [-6.59, 0.99, 50.19], [-8.37, 0.09, 48.65], [-7.48, 2.77, 47.31], [-8.37, 0.09, 44.9], [-7.48, 2.77, 43.57], [-0.35, 1.88, 42.03], [-6.59, 0.99, 42.04], [-8.37, 0.09, 40.5], [-7.48, 2.77, 39.17], [-8.37, 0.09, 36.76], [-7.48, 2.77, 35.52], [-0.36, 1.88, 33.91], [-6.56, 0.99, 33.92], [-8.4, 0.08, 32.48], [-7.54, 2.81, 31.12], [-4.8, 1.88, 53.15], [-3.91, 4.55, 51.74], [-5.7, 3.66, 50.2], [-3.02, 2.77, 50.19], [-4.81, 1.88, 48.65], [-3.92, 4.55, 47.31], [-4.8, 1.88, 44.9], [-3.91, 4.55, 43.57], [-5.7, 3.66, 42.03], [-3.02, 2.77, 42.04], [-4.81, 1.88, 40.5], [-3.92, 4.55, 39.17], [-4.8, 1.88, 36.76], [-3.92, 4.57, 35.5], [-5.69, 3.69, 33.9], [-3.04, 2.77, 33.92], [-4.78, 1.86, 32.49], [-4.09, 4.39, 30.48], [-6.58, 5.44, 53.15], [-5.7, 8.12, 51.74], [-7.48, 7.22, 50.2], [-4.8, 6.33, 50.19], [-6.59, 5.44, 48.65], [-5.7, 8.11, 47.31], [-6.59, 5.44, 44.9], [-5.69, 8.12, 43.57], [-7.48, 7.22, 42.03], [-4.81, 6.33, 42.04], [-6.59, 5.44, 40.5], [-5.7, 8.11, 39.17], [-6.59, 5.44, 36.76], [-5.68, 8.1, 35.51], [-7.46, 7.21, 33.91], [-4.78, 6.34, 33.88], [-6.59, 5.48, 32.43], [-5.65, 8.26, 30.94], [-3.02, 7.22, 53.15], [-2.13, 0.99, 51.74], [-3.91, 0.1, 50.2], [-1.24, 8.11, 50.19], [-3.02, 7.22, 48.65], [-2.13, 0.99, 47.31], [-3.02, 7.22, 44.9], [-2.13, 0.99, 43.57], [-3.92, 0.1, 42.03], [-1.24, 8.12, 42.04], [-3.02, 7.22, 40.5], [-2.13, 0.99, 39.17], [-3.02, 7.22, 36.76], [-2.14, 0.98, 35.52], [-3.89, 0.08, 33.87], [-1.25, 8.09, 33.88], [-2.99, 7.22, 32.31], [-2.09, 0.9, 31.02], [-1.24, 3.66, 53.15], [-0.35, 6.34, 51.74], [-2.13, 5.44, 50.2], [-8.37, 4.55, 50.19], [-1.24, 3.66, 48.65], [-0.35, 6.33, 47.31], [-1.24, 3.66, 44.9], [-0.35, 6.34, 43.57], [-2.13, 5.44, 42.03], [-8.37, 4.55, 42.04], [-1.24, 3.66, 40.5], [-0.35, 6.33, 39.17], [-1.24, 3.66, 36.76], [-0.36, 6.33, 35.52], [-2.14, 5.43, 33.89], [-8.37, 4.56, 33.88], [-1.23, 3.67, 32.45], [-0.28, 6.27, 30.98]], "relaxed_positions_A": [[-2.22, 4.45, 7.33], [-4.47, 4.46, 8.7], [-6.68, 6.5, 8.48], [-8.9, 4.46, 8.7], [-6.68, 2.4, 8.48], [-8.91, 6.68, 10.22], [-8.91, 2.23, 10.22], [-6.68, 2.23, 11.77], [-0.0, 4.46, 11.79], [-2.23, 2.22, 11.77], [-8.91, 0.0, 11.78], [-2.23, 4.46, 13.34], [-6.68, 4.46, 13.34], [-4.46, 4.46, 14.92], [-2.23, 2.23, 14.92], [0.0, 4.46, 14.92], [-6.68, 2.23, 14.92], [0.0, 6.68, 16.49], [0.0, 2.23, 16.49], [-6.68, 2.23, 18.07], [0.0, 4.46, 18.07], [-6.68, 6.68, 18.07], [-4.46, 4.46, 18.07], [-2.23, 4.46, 19.64], [-6.68, 4.46, 19.64], [-4.46, 4.46, 21.22], [-2.23, 2.23, 21.22], [0.0, 4.46, 21.22], [-2.23, 6.68, 21.22], [0.0, 6.68, 22.79], [0.0, 2.23, 22.79], [-2.24, 6.69, 24.37], [-0.01, 4.46, 24.38], [-2.23, 2.25, 24.38], [-0.01, 8.91, 24.34], [-2.24, 4.49, 25.96], [-6.69, 4.44, 25.92], [0.03, 8.94, 27.42], [-6.79, 6.67, 27.56], [-0.0, 4.5, 27.51], [-6.57, 2.2, 27.58], [0.02, 2.27, 28.94], [-6.68, 8.91, 7.33], [-0.01, 0.0, 8.7], [-2.23, 2.05, 8.48], [-4.44, 0.0, 8.7], [-2.23, 6.86, 8.48], [-4.46, 2.23, 10.22], [-4.45, 6.68, 10.22], [-2.23, 6.69, 11.77], [-4.46, 0.0, 11.79], [-6.68, 6.68, 11.77], [-4.45, 4.46, 11.78], [-6.68, 8.91, 13.34], [-2.23, 8.91, 13.34], [0.0, 0.0, 14.92], [-6.68, 6.68, 14.92], [-4.46, 0.0, 14.92], [-2.23, 6.68, 14.92], [-4.46, 2.23, 16.49], [-4.46, 6.68, 16.49], [-2.23, 6.68, 18.07], [-4.46, 8.91, 18.07], [-2.23, 2.23, 18.07], [0.0, 8.91, 18.07], [-6.68, 8.91, 19.64], [-2.23, 8.91, 19.64], [0.0, 0.0, 21.22], [-6.68, 6.68, 21.22], [-4.46, 0.0, 21.22], [-6.68, 2.23, 21.22], [-4.46, 2.23, 22.79], [-4.46, 6.68, 22.79], [-6.68, 2.23, 24.36], [-4.45, 8.91, 24.35], [-6.68, 6.67, 24.36], [-4.45, 4.46, 24.38], [-6.68, 8.9, 25.88], [-2.23, 0.01, 25.92], [-4.47, 4.36, 27.55], [-2.32, 2.24, 27.61], [-4.46, 0.1, 27.45], [-2.09, 6.73, 27.63], [-4.46, 6.8, 28.92], [-8.34, 0.1, 53.26], [-7.46, 2.78, 51.85], [-0.33, 1.89, 50.31], [-6.56, 0.99, 50.3], [-8.35, 0.1, 48.76], [-7.46, 2.78, 47.42], [-8.34, 0.1, 45.0], [-7.45, 2.78, 43.67], [-0.33, 1.89, 42.14], [-6.56, 0.99, 42.14], [-8.35, 0.1, 40.61], [-7.46, 2.78, 39.28], [-8.34, 0.1, 36.87], [-7.45, 2.78, 35.61], [-0.36, 1.93, 33.97], [-6.6, 0.98, 33.98], [-8.43, 0.07, 32.6], [-7.57, 2.81, 31.23], [-4.78, 1.88, 53.26], [-3.89, 4.56, 51.85], [-5.67, 3.67, 50.31], [-3.0, 2.78, 50.3], [-4.78, 1.88, 48.76], [-3.89, 4.56, 47.42], [-4.78, 1.89, 45.0], [-3.89, 4.56, 43.67], [-5.67, 3.67, 42.14], [-3.0, 2.78, 42.14], [-4.78, 1.88, 40.61], [-3.89, 4.56, 39.28], [-4.78, 1.89, 36.87], [-3.86, 4.6, 35.5], [-5.66, 3.64, 33.97], [-3.02, 2.79, 33.95], [-4.77, 1.77, 32.57], [-4.21, 4.25, 30.37], [-6.56, 5.45, 53.26], [-5.67, 8.13, 51.85], [-7.45, 7.23, 50.31], [-4.78, 6.34, 50.3], [-6.57, 5.45, 48.76], [-5.67, 8.12, 47.42], [-6.56, 5.45, 45.0], [-5.67, 8.13, 43.67], [-7.46, 7.23, 42.14], [-4.78, 6.34, 42.14], [-6.57, 5.45, 40.61], [-5.67, 8.12, 39.28], [-6.56, 5.45, 36.87], [-5.62, 8.09, 35.51], [-7.42, 7.19, 33.95], [-4.81, 6.29, 34.04], [-6.47, 5.46, 32.56], [-5.73, 8.29, 30.9], [-2.99, 7.23, 53.26], [-2.11, 1.0, 51.85], [-3.89, 0.1, 50.31], [-1.22, 8.12, 50.3], [-3.0, 7.23, 48.76], [-2.11, 0.99, 47.42], [-3.0, 7.23, 45.0], [-2.11, 1.0, 43.67], [-3.89, 0.1, 42.14], [-1.22, 8.12, 42.14], [-3.0, 7.23, 40.61], [-2.11, 0.99, 39.28], [-3.0, 7.23, 36.87], [-2.13, 0.96, 35.5], [-3.94, 0.17, 34.04], [-1.14, 8.16, 34.06], [-2.91, 7.04, 31.18], [-2.06, 0.92, 31.08], [-1.21, 3.67, 53.26], [-0.33, 6.34, 51.85], [-2.11, 5.45, 50.31], [-8.34, 4.56, 50.3], [-1.22, 3.67, 48.76], [-0.33, 6.34, 47.42], [-1.22, 3.67, 45.0], [-0.32, 6.34, 43.67], [-2.11, 5.45, 42.14], [-8.35, 4.56, 42.14], [-1.22, 3.67, 40.61], [-0.33, 6.34, 39.28], [-1.22, 3.67, 36.87], [-0.37, 6.35, 35.51], [-2.04, 5.37, 34.05], [-8.31, 4.58, 33.94], [-1.21, 3.75, 32.54], [-0.07, 6.2, 30.88]], "largest_force_eV_per_A": 0.069}, "notes_on_the_results": {"warnings": ["Alone, the slab of HfPdSn has states deep in its gap, as a face that isn't fully reconstructed does. Its bare levels, the dipole and the work may therefore be far from a real surface's, and so may the line-up where the crystals hardly bond.", "In the slab of PbBrF, the elements' potentials have shifted from the bulk's by amounts that differ by 0.29 eV, and their mean places its edges.", "The joined cell has rearranged, moving an atom of Pb in PbBrF by 1.3 Å, and another search could end elsewhere.", "The crystals have begun to react or mix, and the values include that. These atoms have lost at least half of their shortest bonds to their own crystal, and are bonded to the other: 1 Pb of PbBrF (from F to Pd).", "The comparison with measurements had no search of the whole zone, and took every spin–orbit shift from r²SCAN, so it doesn't test how the edges of PbBrF are found here."]}, "run_times": ["structure search with the learned potential PET-MAD and D3 (174 atoms): 327 s on 16 vCPUs (AMD EPYC).", "r²SCAN+rVV10 potentials and edges of a bulk crystal in our DFT code, 2 runs (3 to 6 atoms): 6 to 12 s each on 16 vCPUs (AMD EPYC, Intel Xeon).", "HSE06 band edges of a bulk crystal in our DFT code, 2 runs (3 to 6 atoms): 7 to 8 s each on 16 vCPUs (AMD EPYC).", "r²SCAN+rVV10 relaxation of a slab in our DFT code, 3 runs (84 to 174 atoms): 51 to 1,362 s each on 16 vCPUs (AMD EPYC, Intel Xeon).", "r²SCAN+rVV10 single point of a slab in our DFT code (174 atoms): 345 s on 60 vCPUs (Intel Xeon).", "r²SCAN+rVV10 single point of a slab in our DFT code, 2 runs (84 to 90 atoms): 140 to 221 s each on 16 vCPUs (AMD EPYC).", "HSE06 band edges of HfPdSn, at listed points and over the zone, in our DFT code (3 atoms): 15 s on 16 vCPUs (AMD EPYC).", "HSE06 band edges of PbBrF, at listed points and over the zone, in our DFT code (6 atoms): 11 s on 16 vCPUs (AMD EPYC).", "HSE06 band edges of PbBrF over the zone, without and with spin–orbit coupling, each started from r²SCAN, in our DFT code (6 atoms): 114 s on 16 vCPUs (Intel Xeon)."]}